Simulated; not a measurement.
{"reaction": "RuF5 + HCOOH → Ru(HCOO)F4 + HF", "what": "Protolysis in the gas: the HCOO of HCOOH takes the place of F on Ru, and that leaves with its H.", "abbreviations": {"HCOO": "formate"}, "about": "One reaction of two uncharged molecules in the gas. The first is a precursor for atomic layer or chemical vapour deposition, a fragment of one or the product of its earlier exchanges, and the other a co-reactant, etchant, by-product or radical that it may meet. Such reactions run where doses overlap, and are only analogues of those on a surface. The reaction was listed by rule, so the same pair may react faster in another way, and its molecules may never have been made. Each is taken as a monomer, though some, such as BH3 and many of Al's, dimerise. Formulas show which atoms are joined, and no multiple bonds.", "method": {"program": "PySCF 2.15.1, in Gaussian basis sets with density fitting. Elements beyond Kr have scalar-relativistic core potentials, and lighter ones no relativity.", "search": "The learned potential OrbMol-v2 searched each molecule's shapes, conformers and spins. It sought the path from random guesses with the bonds half made, and by drawing the free molecules together, and followed each saddle down on both sides. Isomers of one complex are taken to interconvert freely.", "structures": "The lowest few forms of each molecule and the lowest path's saddles were relaxed in ωB97X-D3(BJ), in def2-TZVP with def2-SVP on C and H. So were that path's intermediates, and the reactants' complex and the deepest one where the potential binds them by over 34 kJ/mol, in one whole spin. That functional also gave the harmonic vibrations (by finite differences), the dipoles, the Mayer bond orders and the Hirshfeld charges, whose free atoms are spherical, spin-restricted Hartree–Fock ones.", "energies": "Single points on those structures in def2-TZVPD, with no counterpoise correction. ωB97M-V is the main method, and each molecule has the spin that is lowest in it. Open shells are unrestricted, and so is a singlet saddle, pair's complex or molecule with a partly filled d shell, where ωB97X-D3(BJ) finds that lower. Those states were tested for stability only in that functional, from which the others start. The d⁰ molecules of Cr, Ru and Os were tested too, unless a doubt says otherwise, but are taken as open shells only where all four functionals prefer that by 8 kJ/mol or more, since exact exchange favours it. Other singlet molecules are restricted and untested. r²SCAN has no exact exchange, and usually puts barriers too low. Spin–orbit coupling is left out, but for the levels of free O, OH and halogen atoms, which are from separate first-order PBE0 runs in our DFT code.", "CCSD(T)": "On restricted Hartree–Fock orbitals with a frozen core, in def2-TZVPP, plus MP2's change on going to def2-QZVPP. It isn't extrapolated to a complete basis. Transition metals' outer s and p shells, and the d shells of Ga to Br and In to I, are correlated in these valence bases with no counterpoise correction, which overbinds their saddles and complexes (by up to 26 kJ/mol, or 39%, in a few tests in MP2).", "thermal_terms": "Ideal gases at 1 bar, of rigid rotors with unscaled harmonic vibrations, each in one conformer. The entropy of modes under about 100 cm⁻¹ is damped by Grimme's formula. All the methods share these terms.", "rates": "Transition-state theory from the free reactants over each saddle, with Eckart's tunnelling. That is in series with their meeting, as hard spheres 5 Å across, and with the products' parting, by detailed balance with such a meeting (or for a single product, with its falling apart at kT/h). They're forward rates, in the limit of high pressure, with any complex in a steady state. An error of 10 kJ/mol changes one eightfold at 300 °C. The shared entropies' error can be tenfold too, and isn't in the spread."}, "known_errors": ["Against measurements on small molecules, ωB97M-V missed three of our five marks. Its reaction enthalpies are off by 7 kJ/mol on average (8%) in 27 cases with no transition metal, which passed, and by 20 (24%) in 14 with one, which missed. Its 16 rates of abstraction are off threefold on average, which passed. Its 12 other rates are off twentyfold, and their changes between like cases by 106%, which missed. The worst are its only two of transition metals: Ti(NMe2)4 with NH3 is ten million times too slow, for no known reason, and Fe(CO)4 with H2, which changes spin, 20,000 times too fast. Its 20 activation energies are off by 7 kJ/mol (42%), which missed. In that order CCSD(T), which lacks that Ti case, is off by 6%, 16%, elevenfold, eightfold and 21%. Four more cases have no calculated rate. Nearly all the rates are of silanes and germanes, and none is of Mo, W, Ru, Rh or Ir, nor of an exchange between centres, a silylation, an addition to an oxo or a transfer of O.", "In 47 random cases with a rate, most of them small, a separate search from other random starts gave one over ten times higher in 1 (2%), by 300,000 times, and over ten times lower in 2.", "DFT refines only the potential's lowest saddle for a stage, unless that fails. "], "molecules": {"RuF5": {"spin": "quartet", "reacting_bonds": ["Ru–F 1.83 Å, order 0.89"], "charges_e": ["Ru +1.02"], "dipole_D": 0.68, "symmetry_number": 4}, "HCOOH": {"spin": "singlet", "reacting_bonds": ["H–O 0.97 Å, order 0.95"], "dipole_D": 1.52, "symmetry_number": 1}, "Ru(HCOO)F4": {"spin": "quartet", "reacting_bonds": ["Ru–O 2.05 Å, order 0.61; summed over that group's 2 donor atoms, 1.21"], "charges_e": ["Ru +0.95"], "dipole_D": 4.01, "symmetry_number": 2}, "HF": {"spin": "singlet", "reacting_bonds": ["H–F 0.93 Å, order 0.97"], "dipole_D": 1.9, "symmetry_number": 1}}, "reaction_enthalpy_at_298_K_kJ_mol": {"ωB97M-V": -87.3, "PW6B95-D3(BJ)": -86.1, "PBE0-D3(BJ)": -84.5, "r²SCAN-D4": -88.4, "CCSD(T)": -105.4, "range": "20.9 kJ/mol, 23% of their mean size", "signs": "agree"}, "of_which_zero_point_kJ_mol": -4.4, "reaction_entropy_at_298_K_J_mol_K": -42.8, "ωB97M-V_reaction_free_energy_at_1_bar_kJ_mol": {"100 °C": -71.5, "200 °C": -67.6, "300 °C": -64.0, "400 °C": -60.6}, "paths": [{"whole_spin": "quartet", "tries": 216, "path": "The lowest found. A lower one may exist.", "stages": [{"saddle_between": "the reactants' complex and the products' complex, by descents in DFT", "imaginary_mode_cm-1": "158i", "enthalpy_over_the_free_reactants_at_298_K_kJ_mol": {"ωB97M-V": -57.9, "PW6B95-D3(BJ)": -55.1, "PBE0-D3(BJ)": -51.2, "r²SCAN-D4": -66.1, "CCSD(T)": -65.1, "range": "14.9 kJ/mol, 25% of their mean size", "signs": "agree"}, "of_which_zero_point_kJ_mol": 1.5, "entropy_at_298_K_J_mol_K": -173.5, "parting": ["Ru–F 2.49 Å, order 0.22", "H–O 1.80 Å, order 0.02"], "forming": ["Ru–O 2.02 Å, order 0.64; summed over that group's 2 donor atoms, 0.99", "H–F 0.94 Å, order 0.91"], "charge_on_the_first_reactants_atoms_e": -0.02, "spin_on_them": 2.91, "structure_Å": "Ru 0.00 0.00 0.00; F -0.23 1.42 -1.13; F -1.75 0.05 0.51; F 0.45 0.99 1.42; F 0.26 -1.61 0.82; F -1.42 -1.27 -1.61; O 1.98 0.07 -0.39; C 2.06 -0.61 -1.47; H 3.05 -0.75 -1.94; O 1.02 -1.09 -1.95; H -0.71 -1.52 -2.18"}], "lowest_complexes_found": [{"what": "the reactants' complex", "enthalpy_over_the_free_reactants_at_298_K_kJ_mol": {"ωB97M-V": -169.7, "PW6B95-D3(BJ)": -161.7, "PBE0-D3(BJ)": -165.7, "r²SCAN-D4": -175.1, "range": "13.4 kJ/mol, 8% of their mean size", "signs": "agree"}, "entropy_at_298_K_J_mol_K": -166.6, "parting": ["Ru–F 1.91 Å, order 0.66", "H–O 1.01 Å, order 0.86"], "forming": ["Ru–O 2.06 Å, order 0.48", "H–F 1.55 Å, order 0.12"], "charge_on_the_first_reactants_atoms_e": -0.21, "spin_on_them": 2.97}]}], "rates": {"°C": [100, 200, 300, 400], "log10_rate_constant_cm3_per_molecule_and_s": {"ωB97M-V": [-9.4, -9.5, -10.0, -10.5], "PW6B95-D3(BJ)": [-9.5, -9.6, -10.2, -10.7], "PBE0-D3(BJ)": [-9.5, -9.8, -10.5, -11.0], "r²SCAN-D4": [-9.4, -9.4, -9.5, -9.9], "CCSD(T)": [-9.4, -9.4, -9.6, -10.0], "range": [0.1, 0.4, 1.0, 1.1]}, "ωB97M-V_log10_chance_per_collision": [0.0, -0.1, -0.6, -1.2], "ωB97M-V_limited_at_300_°C_by": "a saddle", "ωB97M-V_tunnelling_factor_at_the_highest_saddle": [1.0, 1.0, 1.0, 1.0]}, "doubts": ["Some of these results are doubtful; see the notes after them."], "notes_on_the_results": {"doubts": ["Its highest saddle lies below the free reactants in electronic energy, where transition-state theory overstates the rate. No barrier was sought on the way into the complex before it."]}, "run_times": ["search over shapes, conformers and spins, with the learned potential OrbMol-v2, 4 runs (2 to 9 atoms): 12 to 51 s each on 4 vCPUs (AMD EPYC, Intel Xeon).", "ωB97X-D3(BJ) relaxations and vibrations, and single points in four functionals, in PySCF (6 atoms): 4,537 s on 16 vCPUs (AMD EPYC).", "ωB97X-D3(BJ) relaxations and vibrations, and single points in four functionals, in PySCF, 2 runs (2 to 5 atoms): 10 to 63 s each on 4 vCPUs (AMD EPYC).", "ωB97X-D3(BJ) relaxations and vibrations, and single points in four functionals, in PySCF (9 atoms): 3,034 s on 8 vCPUs (AMD EPYC).", "search for a reaction's path, with the learned potential OrbMol-v2, 2 runs (11 atoms): 326 to 607 s each on 16 vCPUs (AMD EPYC).", "ωB97X-D3(BJ) saddle search and vibrations, and single points in four functionals, in PySCF (11 atoms): 4,619 s on 8 vCPUs (Intel Xeon).", "ωB97X-D3(BJ) relaxation of a complex, its vibrations, and single points in four functionals, in PySCF (11 atoms): 1,903 s on 8 vCPUs (AMD EPYC).", "CCSD(T) in a triple-zeta basis, and MP2 in that and a quadruple-zeta one, in PySCF, 2 runs (9 to 11 atoms): 6,839 to 13,731 s each on 32 vCPUs (AMD EPYC).", "CCSD(T) in a triple-zeta basis, and MP2 in that and a quadruple-zeta one, in PySCF (6 atoms): 1,750 s on 16 vCPUs (AMD EPYC).", "CCSD(T) in a triple-zeta basis, and MP2 in that and a quadruple-zeta one, in PySCF, 2 runs (2 to 5 atoms): 4 to 26 s each on 4 vCPUs (AMD EPYC)."]}